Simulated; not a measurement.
{"series": "Ordered monolayers: R = ethyl; bare monoclinic HfO₂(001); 2.53 molecules per nm²", "what_changes": "the head", "about": "These values are gathered from the members' own records, and the series may have further members that aren't given here. A pair of members is compared in the methods that have both. The methods disagree on it if two put it in opposite orders, each by more than any stated margin, and it's otherwise too close to tell if one is within that margin. Signs are counted likewise. A percentage is null where the mean size is within the margin. Agreement between methods doesn't show that they're right.", "quantities": [{"quantity": "the energy of the equation, per molecule, in eV", "methods_and_checks": ["Plane-wave PAW DFT in VASP 6.6.1, at 0 K with no vibrations. rev-vdW-DF2 relaxed the structures, and r²SCAN+rVV10, optB88-vdW and BEEF-vdW are single points on those. These calculations missed our marks against measured monolayers, as their changes of work function are off by 69 to 87%, mostly too negative, and their energies are unchecked. A second, harder search of 55 random layers found a packing over 0.1 eV lower for 3 of them, by up to 0.3 eV (16%). It moved their changes of work function, which depend strongly on the packing, by about 0.14 eV (12%) on average, and by up to 1.6 eV."], "members": [{"member": "R–COOH → RCOO* + H*", "note": "One of the face's O has moved by 2.1 Å under the layer, and the values include that change of the face.", "rev-vdW-DF2": -2.68, "r²SCAN+rVV10": -3.0, "optB88-vdW": -2.88, "BEEF-vdW": -2.18}, {"member": "R–PO(OH)₂ → RPO₃H* + H*", "note": "Protons moved as it relaxed. In each cell the molecules have given 4 to the face, where by the equation they give 2. The values are of the relaxed structure. One of the face's O has moved by 2.7 Å under the layer, and the values include that change of the face.", "rev-vdW-DF2": -3.81, "r²SCAN+rVV10": -4.3, "optB88-vdW": -4.01, "BEEF-vdW": -2.94}, {"member": "R–SH → RS* + H*", "rev-vdW-DF2": -1.67, "r²SCAN+rVV10": -1.91, "optB88-vdW": -1.78, "BEEF-vdW": -1.24}], "agreement": {"margin": 0.1, "all methods": {"on_each_member's_sign": {"agree": 3, "disagree": 0}, "on_each_pair's_order": {"agree": 3, "disagree": 0}}, "r²SCAN+rVV10 against rev-vdW-DF2": {"on_each_member's_sign": {"agree": 3, "disagree": 0}, "on_each_pair's_order": {"agree": 3, "disagree": 0}, "mean_difference": -0.35, "mean_absolute_difference_as_percent_of_the_mean_size": 12.9, "mean_absolute_difference_in_changes_between_members_as_percent_of_their_mean_size": 11.7}, "optB88-vdW against rev-vdW-DF2": {"on_each_member's_sign": {"agree": 3, "disagree": 0}, "on_each_pair's_order": {"agree": 3, "disagree": 0}, "mean_difference": -0.17, "mean_absolute_difference_as_percent_of_the_mean_size": 6.2, "mean_absolute_difference_in_changes_between_members_as_percent_of_their_mean_size": 4.2}, "BEEF-vdW against rev-vdW-DF2": {"on_each_member's_sign": {"agree": 3, "disagree": 0}, "on_each_pair's_order": {"agree": 3, "disagree": 0}, "mean_difference": 0.6, "mean_absolute_difference_as_percent_of_the_mean_size": 22.1, "mean_absolute_difference_in_changes_between_members_as_percent_of_their_mean_size": 20.6}}}, {"quantity": "the change of work function, in eV", "methods_and_checks": ["Plane-wave PAW DFT in VASP 6.6.1, at 0 K with no vibrations. rev-vdW-DF2 relaxed the structures, and r²SCAN+rVV10, optB88-vdW and BEEF-vdW are single points on those. These calculations missed our marks against measured monolayers, as their changes of work function are off by 69 to 87%, mostly too negative, and their energies are unchecked. A second, harder search of 55 random layers found a packing over 0.1 eV lower for 3 of them, by up to 0.3 eV (16%). It moved their changes of work function, which depend strongly on the packing, by about 0.14 eV (12%) on average, and by up to 1.6 eV."], "members": [{"member": "R–COOH → RCOO* + H*", "note": "One of the face's O has moved by 2.1 Å under the layer, and the values include that change of the face.", "rev-vdW-DF2": -2.08, "r²SCAN+rVV10": -2.12, "optB88-vdW": -2.08, "BEEF-vdW": -2.03}, {"member": "R–PO(OH)₂ → RPO₃H* + H*", "note": "Protons moved as it relaxed. In each cell the molecules have given 4 to the face, where by the equation they give 2. The values are of the relaxed structure. One of the face's O has moved by 2.7 Å under the layer, and the values include that change of the face.", "rev-vdW-DF2": -2.53, "r²SCAN+rVV10": -2.54, "optB88-vdW": -2.53, "BEEF-vdW": -2.45}, {"member": "R–SH → RS* + H*", "rev-vdW-DF2": -1.2, "r²SCAN+rVV10": -1.19, "optB88-vdW": -1.2, "BEEF-vdW": -1.15}], "agreement": {"margin": 0.3, "all methods": {"on_each_member's_sign": {"agree": 3, "disagree": 0}, "on_each_pair's_order": {"agree": 3, "disagree": 0}}, "r²SCAN+rVV10 against rev-vdW-DF2": {"on_each_member's_sign": {"agree": 3, "disagree": 0}, "on_each_pair's_order": {"agree": 3, "disagree": 0}, "mean_difference": -0.0133, "mean_absolute_difference_as_percent_of_the_mean_size": 1.0, "mean_absolute_difference_in_changes_between_members_as_percent_of_their_mean_size": 3.8}, "optB88-vdW against rev-vdW-DF2": {"on_each_member's_sign": {"agree": 3, "disagree": 0}, "on_each_pair's_order": {"agree": 3, "disagree": 0}, "mean_difference": 0.0, "mean_absolute_difference_as_percent_of_the_mean_size": 0.0, "mean_absolute_difference_in_changes_between_members_as_percent_of_their_mean_size": 0.0}, "BEEF-vdW against rev-vdW-DF2": {"on_each_member's_sign": {"agree": 3, "disagree": 0}, "on_each_pair's_order": {"agree": 3, "disagree": 0}, "mean_difference": 0.06, "mean_absolute_difference_as_percent_of_the_mean_size": 3.1, "mean_absolute_difference_in_changes_between_members_as_percent_of_their_mean_size": 2.3}}}]}